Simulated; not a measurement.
{"formula": "NaMg2RuH7", "space_group": "P6_3/mmc", "property": "orbital make-up of the electronic states", "method": {"name": "r²SCAN, with Löwdin's projections of the states", "program": "our DFT code", "known_error": "In our tests on 61 crystals, our DFT code and VASP agreed within 0.05 eV on a centre and 1 point on a share nine times in ten, but another choice of orbitals often changes a share by 10 to 60% of itself, and typically moves a centre by 0.1 eV, or by 0.3 for an early metal's d and 0.7 for a metal's p."}, "notes": ["Our DFT code projects the states on free atoms' orbitals, made orthogonal by Löwdin's method, and our own script averages over energy, so counts and shares are approximate.", "A shell's centre is the mean energy of the middle 80% of its filled states, over all its element's atoms, and its marks are the means around their 10% and 90% points. Its count includes its share of the bonds, so a formally empty shell has one too.", "Energies are from the valence-band top, and states are counted down to −12 eV. A shell may have gaps between its marks, so its centre is a mean and needn't be a level. Weight in a distant band can pull a mark far out, and the centre too.", "The shares of the highest filled and the lowest empty state are means over any states that are degenerate with them. Those within 0.3 eV can differ, since a flatter band nearby can outweigh that state.", "The rest of the states lies in shells that aren't named, such as most elements' outer s, or in no orbital, as between the atoms. Most metals' empty p shells aren't projected on, so their neighbours' counts and shares take in part of that weight.", "The remaining notes are on the crystal's structure and ground state.", "The gap in r²SCAN is typically 20 to 30% too narrow, by our tests."], "values": {"filled_shells": {"Ru 4d": {"electrons_per_atom": 7.8, "centre_eV": -1.21, "lower_mark_eV": -4.3, "upper_mark_eV": 0.0}, "H 1s": {"electrons_per_atom": 1.4, "centre_eV": -2.86, "lower_mark_eV": -5.5, "upper_mark_eV": -0.9}}, "shares_within_0.3_eV_of_the_valence_band_top_percent": {"Ru 4d": 91, "H 1s": 7, "the rest": 3}, "shares_within_0.3_eV_of_the_conduction_band_bottom_percent": {"H 1s": 33, "Ru 4d": 32, "the rest": 36}, "shares_of_the_highest_filled_state_percent": {"Ru 4d": 98, "the rest": 2}, "shares_of_the_lowest_empty_state_percent": {"Ru 4d": 35, "H 1s": 33, "the rest": 32}}, "structure": {"cell": {"a": 4.643, "c": 11.606}, "sites": [["Na", "2b", 0, 0, 0.25], ["Mg", "4f", "1/3", "2/3", 0.0744], ["Ru", "2a", 0, 0, 0], ["H", "2c", "1/3", "2/3", 0.25], ["H", "12k", 0.1684, 0.3368, 0.5855]], "relaxed_in": "r²SCAN", "starting_structure": "a guess, made by putting other elements into another crystal's structure, and relaxing or resizing it with learned potentials"}, "ground_state": {"method": "r²SCAN", "program": "our DFT code", "energy_above_hull_meV_per_atom": 4, "magnetic_order": "none"}, "run_times": {"this_property": ["Our DFT code, r²SCAN single point with density of states (22 atoms, 108 k-points, 980-point k-mesh for the density of states): 5 s on 16 vCPUs (AMD EPYC)."]}}